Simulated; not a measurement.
{"property": "segregation of a dopant, solute or vacancy to a planar fault", "host": "TiN", "host_structure": "rock-salt", "fault": "top of the slip by 1/2[1 -1 0] on (1 1 0)", "guest": "a vacancy of Ti", "series": ["Guests on sites of Ti at the top of the slip by 1/2[1 -1 0] on (1 1 0) in rock-salt TiN"], "definition": "A segregation energy is that of the cell with the guest at a site, less that with it at the reference, 11.4 Å from the fault's middle. A negative one means that the fault binds the guest. The crystal has slipped by 0.50 of the vector, where its energy is highest, so a negative one lowers the barrier to slip.", "method": "r²SCAN, with plane waves and PAW, in a fixed periodic cell of 120 sites, in which the faults lie 23 Å apart and the guest 7.3 Å from its images. The learned potential PET-MAD, which knows no charge, relaxed 15 starts, with the guest or its neighbours pushed off each site. r²SCAN relaxed every atom, from each ideal site, keeping each start's symmetry, with each atomic plane's centre held sideways. The plane waves faded out smoothly about a cutoff of 510 eV, with Gaussian smearing of 0.2 eV, and energies are taken to zero width. It was relaxed on 4×4×1 k-points, and its energy is on 10×10×2. The DFT code's search for lower electronic states ran on each final structure, on the coarser mesh, and included magnetic ones. PBEsol and RPBE repeated the main sites as single points on r²SCAN's structures, at 480 and 480 eV. The structures were scaled by 0.993 for PBEsol and 1.010 for RPBE, which brings the pure host to that functional's own volume. There is no spin–orbit coupling, and no vibration or temperature. Neighbours are listed out to 2.58 Å, or to 1.22 times the nearest one's distance if that is more.", "known_errors": "These segregation energies haven't been checked against measurements. Wider or longer cells, or denser k-meshes, moved the energies of ten substitutional solutes in nonmagnetic elemental metals by 0.005 eV (5%) on average, and at most by 0.02. Larger cells weren't tried in compounds. A search with three times the starts and no symmetry changed one of 13 cases drawn at random, none of them an interstitial, by over 0.01 eV. That was Ni in TiN, by 0.06, which can leave its site in several directions. A metal's expansion is an estimate, corrected by the finer mesh's stress and a guessed stiffness, and can differ by 0.05 Å from its relaxed structure's.", "segregation_energy_on_the_site_nearest_the_fault's_middle_eV": {"r2SCAN": -0.14, "PBEsol": -0.095, "RPBE": -0.132}, "agreement": "The methods agree on the sign. They span 0.045, or 37% of their mean size.", "sites": [{"height_ang": 1.0, "segregation_energy_eV": {"r2SCAN": -0.14, "PBEsol": -0.095, "RPBE": -0.132}, "r2SCAN": {"without_the_guest": {"neighbours_ang": "1 N at 1.997, 2 N at 2.047, 2 N at 2.116", "bader_charge_e": 1.76}, "neighbours_ang": "1 N at 2.054, 2 N at 2.086, 2 N at 2.208", "segregation_on_the_coarser_mesh_eV": -0.159}}, {"height_ang": 2.41, "segregation_energy_eV": {"r2SCAN": 0.318, "PBEsol": 0.304, "RPBE": 0.278}, "r2SCAN": {"without_the_guest": {"neighbours_ang": "2 N at 2.065, 2 N at 2.116, 2 N at 2.128", "bader_charge_e": 1.86}, "neighbours_ang": "2 N at 2.130, 2 N at 2.197, 2 N at 2.202", "segregation_on_the_coarser_mesh_eV": 0.31}}, {"height_ang": 3.91, "segregation_energy_eV": {"r2SCAN": -0.013}, "r2SCAN": {"without_the_guest": {"neighbours_ang": "2 N at 2.116, 4 N at 2.124", "bader_charge_e": 1.81}, "neighbours_ang": "2 N at 2.154, 2 N at 2.187, 2 N at 2.225", "segregation_on_the_coarser_mesh_eV": -0.025}}, {"height_ang": 9.9, "segregation_energy_eV": {"r2SCAN": -0.004}, "r2SCAN": {"without_the_guest": {"neighbours_ang": "6 N at 2.116", "bader_charge_e": 1.83}, "neighbours_ang": "2 N at 2.160, 4 N at 2.179", "segregation_on_the_coarser_mesh_eV": -0.021}}, {"height_ang": 11.39, "role": "the reference", "stands_at_eV": 0.0, "r2SCAN": {"without_the_guest": {"neighbours_ang": "6 N at 2.116", "bader_charge_e": 1.83}, "neighbours_ang": "2 N at 2.163, 4 N at 2.179"}}], "relaxation_volume_at_the_reference_from_the_cell's_pressure_r2SCAN_ang3": -3.2, "clean_fault_r2SCAN": {"energy_mJ_per_m2": 1446, "expansion_along_the_normal_ang": 0.37, "volume_for_each_site_ang3": 9.63}, "perfect_crystal_r2SCAN": {"space_group": "Fm-3m (225)", "unstrained_cell_to_which_the_indices_refer": {"a_ang": 4.232, "b_ang": 4.232, "c_ang": 4.232, "alpha": 90.0, "beta": 90.0, "gamma": 90.0}, "bulk_modulus_at_fixed_shape_and_sites_GPa": 296}, "structures_r2SCAN": {"about": "The atoms are those nearest the guest, in Å from it, with z along the fault's normal.", "cell_ang": [[5.985, -4.232, 0.0], [5.985, 4.232, 0.0], [0.0, -2.116, 22.804]], "at_a_height_of_1.0_ang": ["N 0.000 0.000 -2.054", "N -1.528 0.000 1.421", "N 1.528 0.000 1.421", "N 0.000 2.208 0.000", "N 0.000 -2.208 -0.001", "Ti 0.000 2.008 -1.946", "Ti 0.000 -2.008 -1.945", "Ti 0.000 -0.001 2.812", "Ti -1.468 2.054 1.360", "Ti 1.468 2.054 1.360", "Ti -1.469 -2.055 1.359", "Ti 1.469 -2.055 1.359", "Ti 2.941 0.000 0.029", "Ti -2.941 0.000 0.029", "N 2.987 0.000 -1.980", "N -2.987 0.000 -1.980", "N 0.000 2.115 2.896", "N 0.000 -2.115 2.896", "N 2.993 2.117 -0.021", "N -2.993 2.117 -0.021", "Ti -1.499 0.000 -3.402", "Ti 1.499 0.000 -3.402"], "at_the_reference": ["N 0.000 -2.163 0.000", "N 0.000 2.163 0.000", "N 1.550 0.000 -1.531", "N -1.550 0.000 1.531", "N 1.550 0.000 1.531", "N -1.550 0.000 -1.531", "Ti 0.000 0.000 -2.913", "Ti 0.000 0.000 2.913", "Ti 1.467 -2.053 1.459", "Ti 1.467 -2.053 -1.459", "Ti -1.467 2.053 1.459", "Ti -1.467 2.053 -1.459", "Ti 1.467 2.053 1.459", "Ti 1.467 2.053 -1.459", "Ti -1.467 -2.053 1.459", "Ti -1.467 -2.053 -1.459", "Ti 2.940 0.000 0.000", "Ti -2.940 0.000 0.000", "N 0.000 -2.115 2.978", "N 0.000 -2.115 -2.978", "N 0.000 2.115 2.978", "N 0.000 2.115 -2.978", "N -2.993 2.116 0.000", "N 2.993 2.116 0.000"]}, "run_times": ["r²SCAN relaxation of the perfect crystal, in the DFT code (2 atoms): 21 s on 8 vCPUs (AMD EPYC).", "r²SCAN single points of the perfect crystal, in the DFT code (30 atoms): 442 s on 8 vCPUs (AMD EPYC).", "r²SCAN relaxations and single points along a slip, in the DFT code, 6 runs (30 atoms): 153 to 212 s each on 16 vCPUs (AMD EPYC).", "a search of a guest's sites and forms on the learned potential PET-MAD (120 atoms): 41 s on 16 vCPUs (Intel Xeon).", "r²SCAN runs of the wide cell without a guest, in the DFT code, 2 runs (120 atoms): 248 to 891 s each on 16 vCPUs (AMD EPYC, Intel Xeon).", "r²SCAN relaxation and single point of a guest at one site, in the DFT code, 5 runs (119 atoms): 651 to 1,731 s each on 16 vCPUs (AMD EPYC, Intel Xeon).", "PBEsol search for the perfect crystal's volume, in the DFT code (2 atoms): 8 s on 8 vCPUs (AMD EPYC).", "PBEsol single points on r²SCAN's structures, in the DFT code, 3 runs (119 atoms): 353 to 578 s each on 16 vCPUs (AMD EPYC 9755).", "RPBE search for the perfect crystal's volume, in the DFT code (2 atoms): 6 s on 8 vCPUs (AMD EPYC).", "RPBE single points on r²SCAN's structures, in the DFT code, 3 runs (119 atoms): 369 to 807 s each on 16 vCPUs (AMD EPYC 9755)."]}